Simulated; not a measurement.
{"formula": "Ba2NiP2", "space_group": "C2/m", "property": "orbital make-up of the electronic states", "method": {"name": "r²SCAN+rVV10, with Löwdin's projections of the states", "program": "our DFT code", "known_error": "In our tests on 61 crystals, our DFT code and VASP agreed within 0.05 eV on a centre and 1 point on a share nine times in ten, but another choice of orbitals often changes a share by 10 to 60% of itself, and typically moves a centre by 0.1 eV, or by 0.3 for an early metal's d and 0.7 for a metal's p."}, "notes": ["Our DFT code projects the states on free atoms' orbitals, made orthogonal by Löwdin's method, and our own script averages over energy, so counts and shares are approximate.", "A shell's centre is the mean energy of the middle 80% of its filled states, over all its element's atoms, and its marks are the means around their 10% and 90% points. Its count includes its share of the bonds, so a formally empty shell has one too.", "Energies are from the Fermi level, and states are counted down to −12 eV, or −17 for Ba 5p and P 3p. A shell may have gaps between its marks, so its centre is a mean and needn't be a level. Weight in a distant band can pull a mark far out, and the centre too.", "Densities of states are of both spins, and are converged to about 5%, except beside narrow peaks and in dips. Those at the Fermi level are averaged over about 0.1 eV, so beside a steep edge they take in its tail.", "The rest of the states lies in shells that aren't named, such as most elements' outer s, or in no orbital, as between the atoms. Most metals' empty p shells aren't projected on, so their neighbours' counts and shares take in part of that weight.", "The empty d shell of Ba is projected on for the shares, and not for the counts.", "The d shell of Ba is wide enough to take in part of the neighbours' states, so its weight at the Fermi level can be too high.", "These states are calculated without spin–orbit coupling, which would split Ba 5p."], "structure": {"cell": {"a": 11.734, "b": 4.023, "c": 10.999, "beta": 106.26}, "sites": [["Ba", "4i", 0.0897, 0, 0.4033], ["Ba", "4i", 0.3008, 0, 0.8636], ["Ni", "4i", 0.4325, 0, 0.1733], ["P", "4i", 0.0337, 0, 0.9091], ["P", "4i", 0.3595, 0, 0.3403]], "relaxed_in": "r²SCAN+rVV10", "starting_structure": "a guess, made by putting other elements into a known structure and scaling its cell"}, "values": {"filled_shells": {"Ba 5p": {"electrons_per_atom": 6.0, "centre_eV": -13.39, "lower_mark_eV": -14.1, "upper_mark_eV": -12.3}, "Ni 3d": {"electrons_per_atom": 9.0, "centre_eV": -1.57, "lower_mark_eV": -3.0, "upper_mark_eV": -0.5}, "P 3p": {"electrons_per_atom": 4.4, "centre_eV": -2.46, "lower_mark_eV": -5.3, "upper_mark_eV": -0.6}}, "states_at_the_fermi_level_per_eV_per_atom": 0.58, "mean_states_per_eV_per_atom_in_ranges_from_the_fermi_level": {"−1.5 to 0 eV": 1.18, "−0.3 to 0 eV": 0.68, "0 to 0.3 eV": 0.3, "0 to 1.5 eV": 0.38}, "shares_at_the_fermi_level_percent": {"Ni 3d": 43, "P 3p": 33, "Ba 5d": 18, "the rest": 6}, "states_at_the_fermi_level_per_eV_per_atom_of_its_element": {"Ba 5d": 0.25, "Ni 3d": 1.24, "P 3p": 0.48}}, "ground_state": {"method": "r²SCAN+rVV10", "program": "our DFT code", "energy_above_hull_meV_per_atom": 119, "magnetic_order": "none"}, "notes_on_the_results": {"notes": ["Within 1.5 eV of the Fermi level the density of states, per eV and atom and averaged over about 0.1 eV, is highest (2.18) at −1.45 eV. It stays above half of that from −1.58 to −1.02 eV, which reaches beyond those 1.5 eV. Within 1.5 eV of the Fermi level it is lowest (0.18) at +0.60 eV."]}, "run_times": {"this_property": ["Our DFT code, r²SCAN+rVV10 single point with density of states, 2 runs (10 atoms, 324 k-points, 2,023-point k-mesh for the density of states): 52 to 54 s each on 16 vCPUs (AMD EPYC).", "Of these, the runs added for the analysis of the shells (methods run: r²SCAN+rVV10) used 14 vCPU-minutes.", "Of these, the runs added for the analysis of the Fermi level (methods run: r²SCAN+rVV10) used 14 vCPU-minutes.", "A calculation may also rest on runs that weren't added for it."]}}